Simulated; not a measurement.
{"material": "P6₃mc BeO(11-20) on Fm-3m RbCl(110)", "family": "junctions of semiconductors and insulators", "design": {"substrate": "RbCl", "film": "BeO", "fit": 1}, "method": "One abrupt interface between two stoichiometric slabs in vacuum, at 0 K, with the film strained to the substrate. Indices are on the axes of each space group's standard setting. Each crystal was relaxed beforehand in r²SCAN+rVV10 in VASP. The learned potential PET-MAD ranked its faces and endings, and with D3 chose the arrangement, and but for magnetic metals and some other magnets set the film's thinning and inner displacements and each slab's far face, which DFT holds as they are. r²SCAN+rVV10 in our DFT code (PAW, 480 eV, dipole correction) relaxed up to 6 Å on each side of the interface, and the same atoms of each slab alone, for up to three pairs of endings. The values are those of the pair with the highest work of separation less the cost of its two cuts, which is the potential's less what the bare slabs gain in DFT. Band edges are those of the unstrained bulk crystals in HSE06, plus any spin–orbit shift from r²SCAN in VASP, lined up by the atoms' potentials in each slab's middle, and followed to the interface along any field there.", "check_against_measurements": {"summary": "The valence offsets were compared with published measurements on 103 pairs, whatever face was measured, and the conduction offsets on 40, many of them derived from measured gaps. They were 0.91 and 0.93 eV off (root mean square). Half of the valence offsets were within 0.38 eV, but 19 missed by over 1 eV, and the worst by 3.9 eV. Sorted afterwards, those with a face that is said to be made neutral by a partly filled plane, or with a warning of a field, did no better than predicting no change, and those with a gap of over 6 eV were about 1.2 eV off. The work and the dipole are unchecked. About a fifth of the library was added after this comparison: most of its magnets, ordered alloys and semimetals, every crystal of over 24 atoms, and those with Pr, Nd or a noble gas.", "properties": {"valence offset": {"bar": "missed, with a mean error in a change of 0.92 eV, against a bar of 0.35 and 1.76 for predicting no change", "least_change_taken_as_resolved": "0.95 eV"}, "conduction offset": {"bar": "missed, with a mean error in a change of 0.70 eV, against a bar of 0.35 and 1.42 for predicting no change", "least_change_taken_as_resolved": "0.95 eV"}}}, "known_limit": "Our DFT code often warns that a k-mesh, which is shifted off Γ, lacks the crystal's symmetry. For 107 bulk crystals with that warning, the HSE06 gaps were within 0.1 eV of VASP's. Its effect on the slabs is untested.", "warnings": ["Nothing tests how far the two crystals would react in time, or whether this interface could be grown. Other faces, endings or oxygen contents can give very different values."], "substrate": {"formula": "RbCl", "space_group": "Fm-3m", "lattice_lengths_A": [6.553, 6.553, 6.553], "face": "(110)", "cells_in_the_ending": 1, "outer_planes_before_relaxing": "RbCl, RbCl at 2.3 Å", "on_the_relaxed_bare_face": "each element's outermost atom lies at a depth of 0.0 Å for Cl and 0.0 Å for Rb", "hse06_gap_eV": 6.29, "r2scan_rvv10_gap_without_spin_orbit_coupling_eV": 5.52, "spin_orbit_coupling_included": true, "bare_ionisation_energy_eV": 6.99, "bare_electron_affinity_eV": 0.7}, "film": {"formula": "BeO", "space_group": "P6_3mc", "lattice_lengths_A": [2.689, 2.689, 4.366], "face": "(11-20)", "cells_in_the_ending": 1, "outer_planes_before_relaxing": "Be₂O₂, Be₂O₂ at 1.3 Å, Be₂O₂ at 2.7 Å", "on_the_relaxed_bare_face": "each element's outermost atom lies at a depth of 0.0 Å for O and 0.2 Å for Be", "note": "The lattice lengths are the unstrained crystal's, and the bare levels the strained film's.", "hse06_gap_eV": 9.59, "r2scan_rvv10_gap_without_spin_orbit_coupling_eV": 8.51, "spin_orbit_coupling_included": false, "bare_ionisation_energy_eV": 8.55, "bare_electron_affinity_eV": -1.04}, "fit": "3 cells of BeO(11-20) on 2 of RbCl(110), with [1-100] along [1-10], in 60.7 Å² and 176 atoms; the film is strained by +0.1% and −0.5% in the plane and +0.3% along its normal", "values": {"valence_offset_eV": -0.36, "conduction_offset_eV": 2.94, "work_of_separation_J_per_m2": 0.4, "shortest_distance_across_A": 2.27, "interface_dipole_eV": 1.2, "alignment": "straddling (type I), with the lower conduction edge in RbCl and the higher valence edge in RbCl"}, "standard_errors": {}, "definitions": {"valence_offset_eV": "The film's valence edge less the substrate's.", "conduction_offset_eV": "The film's conduction edge less the substrate's.", "work_of_separation_J_per_m2": "The energy to part the interface into two relaxed slabs, with the film still strained.", "shortest_distance_across_A": "The shortest distance between an atom of the substrate and one of the film.", "interface_dipole_eV": "How far joining raises the film's levels against the substrate's, from where a common vacuum level puts them."}, "search": ["the learned potential PET-MAD, with D3's dispersion, relaxed 32 placings, and has a work of separation of 0.48 J/m² for this one", "RbCl ends, before relaxing and in one cell of its face, in RbCl, RbCl at 2.3 Å", "BeO ends, before relaxing and in one cell of its face, in Be₂O₂, Be₂O₂ at 1.3 Å, Be₂O₂ at 2.7 Å"], "other_endings": [], "bonding": "shortest distance across 2.27 Å (Be–Cl, the film's atom first); contacts within 1.17 times their covalent radii and 0.7 Å of both atoms' shortest: Be–Cl 3.3 per nm² at 2.27 Å, O–Rb 6.6 per nm² at 2.92–2.94 Å, Be–Rb 6.6 per nm² at 3.23–3.35 Å", "structure": {"cell_A": [[4.634, 0.0, 0.0], [0.0, 13.107, 0.0], [0.0, 0.0, 46.08]], "symbols": "Rb Cl Rb Cl Rb Cl Rb Cl Rb Cl Rb Cl Rb Cl Rb Cl Rb Cl Rb Cl Rb Cl Rb Cl Rb Cl Rb Cl Rb Cl Rb Cl Be Be O O Be Be O O Be Be O O Be Be O O Be Be O O Be Be O O Be Be O O Be Be O O Be Be O O Be Be O O Be Be O O Be Be O O Be Be O O Be Be O O Be Be O O Be Be O O Be Be O O Be Be O O Be Be O O Be Be O O Be Be O O Be Be O O Be Be O O Be Be O O Be Be O O Be Be O O Be Be O O Be Be O O Be Be O O Be Be O O Be Be O O Be Be O O Be Be O O Be Be O O Be Be O O Be Be O O", "substrate_atoms": 32, "positions_from_the_learned_potential_A": [[2.31, 3.28, 6.54], [2.33, 13.11, 6.53], [0.01, 0.0, 8.75], [4.63, 3.28, 8.72], [2.32, 3.28, 11.1], [2.32, 0.0, 11.1], [0.0, 0.0, 13.42], [0.0, 3.28, 13.42], [2.32, 3.28, 15.73], [2.32, 0.0, 15.73], [0.0, 0.0, 18.05], [0.0, 3.28, 18.05], [1.97, 3.28, 20.52], [2.22, 0.01, 20.37], [4.45, 13.09, 22.64], [4.06, 3.3, 22.78], [2.31, 9.83, 6.54], [2.33, 6.55, 6.53], [0.01, 6.56, 8.75], [4.63, 9.83, 8.72], [2.32, 9.83, 11.1], [2.32, 6.55, 11.1], [0.0, 6.55, 13.42], [0.0, 9.83, 13.42], [2.32, 9.83, 15.73], [2.32, 6.55, 15.73], [0.0, 6.55, 18.05], [0.0, 9.83, 18.05], [2.63, 9.84, 20.51], [2.4, 6.56, 20.37], [0.15, 6.55, 22.63], [0.55, 9.85, 22.77], [0.59, 2.87, 39.37], [4.01, 0.68, 39.37], [0.74, 1.37, 39.55], [3.87, 12.29, 39.55], [3.06, 2.98, 38.28], [1.55, 0.8, 38.28], [3.08, 1.33, 38.25], [1.53, 12.25, 38.25], [0.75, 2.97, 36.87], [3.85, 0.79, 36.87], [0.77, 1.33, 36.89], [3.84, 12.25, 36.89], [3.08, 2.98, 35.55], [1.53, 0.79, 35.55], [3.08, 1.33, 35.55], [1.53, 12.25, 35.55], [0.76, 2.98, 34.2], [3.85, 0.79, 34.2], [0.76, 1.33, 34.2], [3.84, 12.25, 34.2], [3.08, 2.98, 32.85], [1.53, 0.79, 32.85], [3.08, 1.33, 32.85], [1.53, 12.25, 32.85], [0.76, 2.98, 31.51], [3.85, 0.79, 31.51], [0.76, 1.33, 31.51], [3.84, 12.25, 31.51], [3.08, 2.98, 30.16], [1.53, 0.79, 30.16], [3.08, 1.33, 30.16], [1.53, 12.25, 30.16], [0.77, 2.98, 28.81], [3.85, 0.8, 28.82], [0.76, 1.33, 28.82], [3.84, 12.25, 28.82], [3.1, 2.98, 27.45], [1.54, 0.79, 27.52], [3.09, 1.33, 27.48], [1.51, 12.25, 27.47], [0.8, 2.99, 26.08], [3.88, 0.81, 26.11], [0.78, 1.34, 26.14], [3.82, 12.25, 26.12], [3.07, 2.9, 24.76], [1.76, 0.7, 25.11], [3.09, 1.33, 24.82], [1.53, 12.32, 24.81], [0.59, 7.24, 39.37], [4.01, 5.05, 39.37], [0.74, 5.74, 39.55], [3.87, 3.55, 39.55], [3.06, 7.35, 38.28], [1.55, 5.16, 38.28], [3.08, 5.7, 38.25], [1.53, 3.52, 38.25], [0.75, 7.34, 36.87], [3.85, 5.16, 36.87], [0.77, 5.7, 36.89], [3.84, 3.51, 36.89], [3.08, 7.34, 35.55], [1.53, 5.16, 35.55], [3.08, 5.7, 35.55], [1.53, 3.51, 35.55], [0.76, 7.34, 34.2], [3.85, 5.16, 34.2], [0.76, 5.7, 34.2], [3.84, 3.51, 34.2], [3.08, 7.34, 32.85], [1.53, 5.16, 32.85], [3.08, 5.7, 32.85], [1.53, 3.51, 32.85], [0.76, 7.34, 31.51], [3.85, 5.16, 31.51], [0.76, 5.7, 31.51], [3.84, 3.51, 31.51], [3.08, 7.34, 30.16], [1.53, 5.16, 30.16], [3.08, 5.7, 30.16], [1.53, 3.51, 30.16], [0.76, 7.35, 28.82], [3.85, 5.15, 28.82], [0.76, 5.7, 28.82], [3.86, 3.51, 28.81], [3.06, 7.34, 27.52], [1.55, 5.15, 27.51], [3.09, 5.69, 27.47], [1.55, 3.51, 27.48], [0.73, 7.36, 26.11], [3.9, 5.14, 26.09], [0.78, 5.7, 26.12], [3.9, 3.51, 26.08], [2.85, 7.25, 25.11], [1.77, 5.01, 25.08], [3.08, 5.77, 24.81], [1.64, 3.54, 24.84], [0.59, 11.61, 39.37], [4.01, 9.42, 39.37], [0.74, 10.1, 39.55], [3.87, 7.92, 39.55], [3.06, 11.72, 38.28], [1.55, 9.53, 38.28], [3.08, 10.07, 38.25], [1.53, 7.89, 38.25], [0.75, 11.71, 36.87], [3.85, 9.53, 36.87], [0.77, 10.06, 36.89], [3.84, 7.88, 36.89], [3.08, 11.71, 35.55], [1.53, 9.53, 35.55], [3.08, 10.07, 35.55], [1.53, 7.88, 35.55], [0.76, 11.71, 34.2], [3.85, 9.53, 34.2], [0.76, 10.07, 34.2], [3.84, 7.88, 34.2], [3.08, 11.71, 32.85], [1.53, 9.53, 32.85], [3.08, 10.07, 32.85], [1.53, 7.88, 32.85], [0.76, 11.71, 31.51], [3.85, 9.53, 31.51], [0.76, 10.07, 31.51], [3.84, 7.88, 31.51], [3.08, 11.71, 30.16], [1.53, 9.53, 30.16], [3.08, 10.07, 30.16], [1.53, 7.88, 30.16], [0.75, 11.71, 28.82], [3.84, 9.53, 28.82], [0.75, 10.07, 28.81], [3.84, 7.88, 28.82], [3.06, 11.7, 27.51], [1.51, 9.53, 27.46], [3.06, 10.07, 27.48], [1.52, 7.88, 27.48], [0.71, 11.7, 26.09], [3.8, 9.54, 26.08], [0.71, 10.07, 26.08], [3.83, 7.89, 26.14], [2.84, 11.56, 25.08], [1.53, 9.45, 24.77], [2.96, 10.09, 24.84], [1.51, 7.88, 24.82]], "relaxed_positions_A": [[2.31, 3.28, 6.54], [2.33, 13.11, 6.53], [0.01, 0.0, 8.75], [4.63, 3.28, 8.72], [2.32, 3.28, 11.1], [2.32, 0.0, 11.1], [0.0, 0.0, 13.42], [0.0, 3.28, 13.42], [2.32, 3.28, 15.73], [2.32, 0.0, 15.73], [0.0, 0.0, 18.05], [0.0, 3.28, 18.05], [2.0, 3.29, 20.46], [2.23, 0.01, 20.35], [4.48, 13.11, 22.59], [4.04, 3.32, 22.77], [2.31, 9.83, 6.54], [2.33, 6.55, 6.53], [0.01, 6.56, 8.75], [4.63, 9.83, 8.72], [2.32, 9.83, 11.1], [2.32, 6.55, 11.1], [0.0, 6.55, 13.42], [0.0, 9.83, 13.42], [2.32, 9.83, 15.73], [2.32, 6.55, 15.73], [0.0, 6.55, 18.05], [0.0, 9.83, 18.05], [2.62, 9.84, 20.45], [2.39, 6.56, 20.34], [0.14, 6.56, 22.59], [0.58, 9.87, 22.77], [0.6, 2.87, 39.4], [4.02, 0.68, 39.4], [0.74, 1.36, 39.58], [3.87, 12.29, 39.58], [3.06, 2.98, 38.31], [1.55, 0.79, 38.31], [3.08, 1.33, 38.28], [1.53, 12.25, 38.28], [0.76, 2.97, 36.91], [3.85, 0.78, 36.91], [0.77, 1.32, 36.92], [3.84, 12.25, 36.92], [3.08, 2.97, 35.58], [1.53, 0.79, 35.58], [3.08, 1.32, 35.58], [1.53, 12.25, 35.58], [0.76, 2.97, 34.24], [3.85, 0.79, 34.24], [0.76, 1.32, 34.24], [3.85, 12.25, 34.23], [3.08, 2.97, 32.89], [1.53, 0.79, 32.89], [3.08, 1.32, 32.89], [1.53, 12.25, 32.89], [0.76, 2.97, 31.54], [3.85, 0.79, 31.54], [0.76, 1.32, 31.54], [3.85, 12.25, 31.54], [3.08, 2.97, 30.19], [1.53, 0.79, 30.19], [3.08, 1.32, 30.19], [1.53, 12.25, 30.19], [0.77, 2.98, 28.84], [3.85, 0.79, 28.85], [0.77, 1.32, 28.85], [3.84, 12.25, 28.85], [3.1, 2.98, 27.47], [1.54, 0.79, 27.54], [3.09, 1.32, 27.5], [1.51, 12.24, 27.5], [0.81, 2.98, 26.1], [3.88, 0.8, 26.13], [0.78, 1.33, 26.16], [3.82, 12.25, 26.14], [3.07, 2.9, 24.78], [1.75, 0.69, 25.11], [3.1, 1.32, 24.83], [1.53, 12.32, 24.84], [0.6, 7.23, 39.4], [4.02, 5.05, 39.4], [0.74, 5.73, 39.58], [3.87, 3.55, 39.58], [3.06, 7.35, 38.31], [1.55, 5.16, 38.31], [3.08, 5.7, 38.28], [1.53, 3.51, 38.28], [0.76, 7.34, 36.91], [3.85, 5.15, 36.91], [0.77, 5.69, 36.92], [3.84, 3.51, 36.92], [3.08, 7.34, 35.58], [1.53, 5.16, 35.58], [3.08, 5.69, 35.58], [1.53, 3.51, 35.58], [0.76, 7.34, 34.24], [3.85, 5.16, 34.24], [0.76, 5.69, 34.24], [3.85, 3.51, 34.23], [3.08, 7.34, 32.89], [1.53, 5.16, 32.89], [3.08, 5.69, 32.89], [1.53, 3.51, 32.89], [0.76, 7.34, 31.54], [3.85, 5.16, 31.54], [0.76, 5.69, 31.54], [3.85, 3.51, 31.54], [3.08, 7.34, 30.19], [1.53, 5.16, 30.19], [3.08, 5.69, 30.19], [1.53, 3.51, 30.19], [0.76, 7.35, 28.85], [3.85, 5.15, 28.84], [0.77, 5.7, 28.85], [3.86, 3.51, 28.84], [3.07, 7.34, 27.54], [1.55, 5.15, 27.53], [3.1, 5.69, 27.5], [1.55, 3.51, 27.51], [0.73, 7.36, 26.13], [3.9, 5.14, 26.1], [0.79, 5.69, 26.14], [3.9, 3.51, 26.11], [2.86, 7.25, 25.11], [1.76, 5.01, 25.08], [3.08, 5.76, 24.84], [1.64, 3.54, 24.87], [0.6, 11.6, 39.4], [4.02, 9.42, 39.4], [0.74, 10.1, 39.58], [3.87, 7.92, 39.58], [3.06, 11.72, 38.31], [1.55, 9.53, 38.31], [3.08, 10.07, 38.28], [1.53, 7.88, 38.28], [0.76, 11.71, 36.91], [3.85, 9.52, 36.91], [0.77, 10.06, 36.92], [3.84, 7.88, 36.92], [3.08, 11.71, 35.58], [1.53, 9.53, 35.58], [3.08, 10.06, 35.58], [1.53, 7.88, 35.58], [0.76, 11.71, 34.24], [3.85, 9.53, 34.24], [0.76, 10.06, 34.24], [3.85, 7.88, 34.23], [3.08, 11.71, 32.89], [1.53, 9.53, 32.89], [3.08, 10.06, 32.89], [1.53, 7.88, 32.89], [0.76, 11.71, 31.54], [3.85, 9.53, 31.54], [0.76, 10.06, 31.54], [3.85, 7.88, 31.54], [3.08, 11.71, 30.19], [1.53, 9.53, 30.19], [3.08, 10.06, 30.19], [1.53, 7.88, 30.19], [0.75, 11.71, 28.84], [3.84, 9.53, 28.84], [0.75, 10.06, 28.84], [3.84, 7.88, 28.85], [3.06, 11.7, 27.53], [1.51, 9.53, 27.48], [3.06, 10.06, 27.51], [1.52, 7.88, 27.5], [0.71, 11.69, 26.11], [3.8, 9.54, 26.1], [0.71, 10.06, 26.11], [3.83, 7.88, 26.16], [2.85, 11.57, 25.08], [1.54, 9.45, 24.78], [2.97, 10.09, 24.87], [1.51, 7.87, 24.83]], "largest_force_eV_per_A": 0.038}, "run_times": ["structure search with the learned potential PET-MAD and D3 (176 atoms): 534 s on 16 vCPUs (AMD EPYC).", "r²SCAN+rVV10 potentials and edges of a bulk crystal in our DFT code, 2 runs (2 to 4 atoms): 3 to 4 s each on 16 vCPUs (AMD EPYC).", "HSE06 band edges of a bulk crystal in our DFT code, 2 runs (2 to 4 atoms): 4 to 5 s each on 16 vCPUs (AMD EPYC).", "r²SCAN+rVV10 relaxation of a slab in our DFT code, 3 runs (32 to 176 atoms): 17 to 209 s each on 16 vCPUs (AMD EPYC).", "r²SCAN+rVV10 single point of a slab in our DFT code, 3 runs (32 to 176 atoms): 12 to 130 s each on 16 vCPUs (AMD EPYC)."]}